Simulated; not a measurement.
{"property": "how strain changes a point defect's energies", "host": "zinc-blende GaAs", "formula": "GaAs", "defect": "an interstitial H paired with an interstitial H", "symbol": "H_i–H_i", "method": "Plane-wave PAW DFT, in a supercell of 256 sites with one k-point away from Γ, Gaussian smearing of 0.01 eV and no symmetry, at 0 K and without vibrations, dispersion or spin–orbit coupling. Each charge starts from its own lowest site, structure and spin, which a search of many sites, rebonded shapes and random moves had found in r²SCAN and HSE06, without strain and with an older build. HSE06 relaxed the atoms to 0.005 eV/Å without strain, and to 0.01 at each strain of the series. DD-r²SCAN and r²SCAN each moved the atoms again, without strain. Each method has its own lattice and elastic constants, and its cutoff's middle is 510 eV in HSE06, 570 eV in DD-r²SCAN and 570 eV in r²SCAN. DD-r²SCAN is a dielectric-dependent global hybrid on r²SCAN, whose 8.6% of exact exchange is the inverse of r²SCAN's optical permittivity. G₀W₀ gives only the slope of the host's gap, on r²SCAN's orbitals and lattice and among 6×6×6 k-points, and warned that its gap or screening isn't converged. Each relaxed cell was searched for lower electronic states. A strained one starts from the unstrained structure and magnetic order, so another form may come lower under strain. Dipoles come from the stress less the perfect supercell's, averaged over the defect's own symmetry.", "known_error": "Against measurements, and as a share of their mean size, HSE06 missed the volumes of 12 dopants in Si, Ge, GaAs and diamond by 20% on average, the pressure shifts of 16 levels in Si, Ge, GaAs and InP by 19%, and the traceless dipoles of 6 defects in Si and diamond by 26%, with every clear sign right. Most of those levels' shifts are largely the band's own. No other host was checked, and so no oxide or nitride.", "definitions": "Strain and stress are positive in tension. The conventional cell's a lies along x and its b in the plane of x and y, and tensors are listed as xx, yy, zz, yz, xz and xy. The elastic dipole is minus the formation energy's slope in the strain, with the atoms' chemical potentials fixed. The relaxation volume is that energy's slope in the pressure, where 1 Å³ is 6.24 meV/GPa. It's the crystal's change of volume at a fixed number of sites. An atom's listed neighbours are only its nearest, and may leave out bonds that are over about a tenth longer. Under biaxial strain the crystal is a film on the named plane with a free face, and under uniaxial stress a bar along the named direction with free sides, both by linear elasticity. Slopes are for the printed orientation under each equivalent plane or direction. The series takes at each sign the one that lowers the energy most, as if the defect could turn.", "notes": [], "host_crystal": {"space_group": "F-43m", "a_b_c_Å": {"HSE06": [5.683, 5.683, 5.683], "DD-r²SCAN": [5.658, 5.658, 5.658], "r²SCAN": [5.668, 5.668, 5.668]}, "volume_per_atom_Å3": {"HSE06": 22.95, "DD-r²SCAN": 22.64, "r²SCAN": 22.76}, "bulk_modulus_GPa": {"HSE06": 72, "DD-r²SCAN": 75, "r²SCAN": 72}, "elastic_constants_in_HSE06_GPa": {"C11": 117, "C12": 50, "C44": 60}, "band_gap_eV": {"HSE06": 1.29, "DD-r²SCAN": 1.4, "r²SCAN": 0.96}, "gap_under_pressure_meV_per_GPa": {"HSE06": 118.0, "DD-r²SCAN": 113.3, "r²SCAN": 110.7, "G₀W₀": 123.9}}, "states": [{"charge": 0, "net_spin_μB": 0, "structure_in_HSE06": {"point_group_within_0.04_Å": "-42m", "in_words": "One H lies between the sites, with 1 H at 0.75 Å, 2 Ga at 2.31 to 2.32 Å, 1 As at 2.48 Å and 2 Ga at 2.74 Å. One H lies between the sites, with 1 H at 0.75 Å, 2 Ga at 2.31 Å, 1 As at 2.48 Å and 2 Ga at 2.74 to 2.75 Å.", "nearest_atoms_Å": ["H 0.00 0.38 0.00", "H 0.00 -0.38 0.00", "Ga 1.46 1.44 -1.46", "Ga 1.46 -1.44 1.45", "Ga -1.45 1.44 1.45", "Ga -1.45 -1.44 -1.46", "As 0.00 -2.85 0.00", "As 0.00 2.85 0.00"]}, "Bader_charges_and_volumes_in_HSE06": "H -0.06 e and 4.3 Å³; H -0.06 e and 4.3 Å³; the perfect host's As -0.81 e and 29.4 Å³; the perfect host's Ga +0.81 e and 16.5 Å³", "elastic_dipole_eV": {"HSE06": [2.8, 2.2, 2.8, 0.0, 0.0, 0.0], "DD-r²SCAN": [3.0, 2.5, 3.0, 0.0, 0.0, 0.0], "r²SCAN": [3.0, 2.4, 3.0, 0.0, 0.0, 0.0]}, "relaxation_volume_Å3": {"HSE06": 5.8, "DD-r²SCAN": 6.1, "r²SCAN": 6.2}, "slopes_of_the_formation_energy": {"meV_per_%_of_biaxial_strain": {"(0 0 1), (1 0 0)": {"HSE06": -26, "DD-r²SCAN": -29, "r²SCAN": -29}, "(0 1 0)": {"HSE06": -37, "DD-r²SCAN": -40, "r²SCAN": -39}}, "meV_per_%_of_strain_under_uniaxial_stress": {"[1 1 0], [1 -1 0], [0 1 1], [0 1 -1]": {"HSE06": -13, "DD-r²SCAN": -14, "r²SCAN": -14}, "[1 0 -1], [1 0 1]": {"HSE06": -18, "DD-r²SCAN": -20, "r²SCAN": -19}}}}], "agreement_of_the_methods": "Each of the defect's volumes and slopes has 3 methods. Of the 5 that aren't close to zero, they agree on every sign, and their range is a median 6% of the largest size.", "series_in_HSE06": {"hydrostatic_pressure": {"volume_change_%": [-1.5, 0.0, 1.5], "pressure_GPa": [1.12, 0.0, -1.04], "band_gap_eV": [1.413, 1.285, 1.158], "charge_0": {"change_in_formation_energy_meV": [40, 0, -38], "mean_distance_from_H_to_its_1_nearest_H_Å": [0.751, 0.751, 0.751]}}, "biaxial_strain_on_(0 0 1)_unless_another_is_named": {"strain_%": [-2.0, -1.0, 0.0, 1.0, 2.0], "stress_GPa": [-2.67, -1.29, 0.0, 1.2, 2.32], "volume_change_per_unit_strain": 1.15, "band_gap_eV": [1.393, 1.343, 1.285, 1.115, 0.947], "charge_0": {"plane": ["(0 0 1)", "(0 0 1)", null, "(0 1 0)", "(0 1 0)"], "change_in_formation_energy_meV": [62, 29, 0, -35, -66], "mean_distance_from_H_to_its_1_nearest_H_Å": [0.752, 0.752, 0.751, 0.752, 0.753]}}, "uniaxial_stress_along_[1 1 0]_unless_another_is_named": {"strain_%": [-1.0, 0.0, 1.0], "stress_GPa": [-1.25, 0.0, 1.19], "volume_change_per_unit_strain": 0.56, "band_gap_eV": [1.271, 1.285, 1.201], "charge_0": {"direction": ["[1 1 0]", null, "[1 0 -1]"], "change_in_formation_energy_meV": [13, 0, -18], "mean_distance_from_H_to_its_1_nearest_H_Å": [0.751, 0.751, 0.752]}}}, "run_times": ["HSE06 relaxation and search for lower states of the perfect supercell, in the DFT code (256 atoms): 126 s on one H200.", "HSE06 relaxation and search for lower states, in the DFT code (258 atoms): 139 s on one H200.", "HSE06 relaxations and searches for lower states under strain of the perfect supercell, in the DFT code, 2 runs (256 atoms): 252 to 480 s each on one H100.", "HSE06 relaxations and searches for lower states under strain of the perfect supercell, in the DFT code, 3 runs (256 atoms): 241 to 459 s each on one H200.", "HSE06 relaxations and searches for lower states under strain, in the DFT code (258 atoms): 986 s on one H200.", "DD-r²SCAN relaxation and search for lower states of the perfect supercell, in the DFT code (256 atoms): 180 s on one H100.", "DD-r²SCAN relaxation and search for lower states, in the DFT code (258 atoms): 191 s on one H200.", "r²SCAN relaxation and search for lower states of the perfect supercell, in the DFT code (256 atoms): 332 s on 32 vCPUs (AMD EPYC).", "r²SCAN relaxation and search for lower states, in the DFT code (258 atoms): 349 s on 32 vCPUs (AMD EPYC)."]}